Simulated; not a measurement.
{"formula": "CaNbF6", "space_group": "P-1", "property": "effective masses", "method": {"name": "r²SCAN without spin–orbit coupling or phonons, as the bare bands' conductivity masses, averaged over each edge's carriers at 300 K", "program": "The DFT code and BoltzTraP2 26.3.1"}, "notes": ["A carrier's mass is the harmonic mean over directions.", "The distance to the next band is the least at one k-point, among the states within 0.1 eV of the edge.", "A density-of-states mass is that of one band with both spins which would hold as many carriers.", "The moments are held in their order, which a real crystal may have lost at 300 K. Another order, even of nearly the same energy, can halve or double a heavy mass.", "Values are capped at 50 mₑ. A heavier mass is only rough, and the interpolation's noise can make it far too light.", "Coordinates of k are in the reciprocal axes of the conventional cell.", "The remaining notes are on the crystal's structure and ground state.", "The crystal's structure is within 0.1 Å of space group C2/m.", "r²SCAN can choose the wrong magnetic order, or give one to a crystal that really has none."], "caution": "Some of these results are doubtful; see the notes after them.", "structure": {"cell": {"a": 5.858, "b": 5.866, "c": 5.868, "alpha": 62.59, "beta": 62.58, "gamma": 62.62}, "sites": [["Ca", "1a", 0, 0, 0], ["Nb", "1h", 0.5, 0.5, 0.5], ["F", "2i", 0.2578, 0.7441, 0.2747], ["F", "2i", 0.2614, 0.2718, 0.7525], ["F", "2i", 0.2731, 0.7369, 0.7321]], "relaxed_in": "r²SCAN", "starting_structure": "a guess, made by putting other elements into another crystal's structure, and relaxing or resizing it with learned potentials"}, "values": {"electron_mass_mₑ": 6.2, "electron_masses_by_direction_mₑ": {"at 18° from c": 6.0, "at 12° from the normal to the ac plane": 6.1, "at 15° from a": 6.4}, "electron_density_of_states_mass_mₑ": 5.0, "effective_density_of_conduction_states_at_300_K_per_cm3": 2.8e+20, "conduction_bottom_at": "Γ", "distance_to_the_next_conduction_band_of_its_spin_eV": 0.0, "distance_to_the_conduction_bottom_of_the_other_spin_eV": 0.45, "hole_mass_mₑ": 25, "hole_masses_by_direction_mₑ": {"at 5° from [01−1]": 18, "at 19° from the normal to the bc plane": 18, "at 2° from [111]": "over 50"}, "hole_density_of_states_mass_mₑ": 20, "effective_density_of_valence_states_at_300_K_per_cm3": 2.2e+21, "valence_top_at": "near k = (0.44, −0.22, 0.11)", "distance_to_the_next_valence_band_of_its_spin_eV": "over 3", "distance_to_the_valence_top_of_the_other_spin_eV": "over 3"}, "ground_state": {"method": "r²SCAN", "program": "dft", "energy_above_hull_meV_per_atom": 28, "magnetic_order": "ferromagnetic", "kind_of_order_is_decided_in_this_method": false}, "notes_on_the_results": {"notes": ["Two bands of one spin meet at the conduction bottom, to within 5 meV.", "Holes, whose edge lies at a point near k = (0.44, −0.22, 0.11): 17.8 mₑ at 5° from [01−1], 18.4 at 19° from the normal to the bc plane and 89 at 2° from [111], with a harmonic mean of 24.7. Their density-of-states mass, that of one band with both spins which would hold as many carriers as all their valleys do, is 19.7 mₑ. At the edge's own wavevector, the next band of its spin lies 5.68 eV lower. Among the states within 0.1 eV of the edge, that vertical distance falls to about 5.46 eV. The other spin's edge lies about 5.50 eV lower.", "The gap of these bands, 0.69 eV, is well under HSE06's, 2.24, so their edges may be other states than the real ones, or have other shapes.", "The remaining notes are on the crystal's structure and ground state.", "The crystal's relaxation began in space group R-3 with 8 atoms in the primitive cell, and didn't keep that symmetry.", "The magnetic order is undecided, since the lowest states are too close to rank with confidence.", "The gap depends on the order: in r²SCAN and on the same k-points, another state, with opposed spins and no net moment, has a gap that is 0.05 eV wider.", "Without a U, the gap in r²SCAN of a compound with moments on an open d shell can be several times too narrow."], "on_the_method": {"known_error": "We have no test on magnets or on bands as narrow as its electrons' and holes', whose masses depend strongly on the functional, and whose real carriers often hop as small polarons."}}, "run_times": {"this_property": ["r²SCAN single point with band energies, 5 runs (8 atoms, 252 k-points, spin-polarised): from 16 s (bands at 1 k-point) to 26 s (bands at 320 k-points) on 16 vCPUs (AMD EPYC), summing to 1.8 min.", "BoltzTraP2, band interpolation and Boltzmann transport (8 atoms, 5 bands, 443 irreducible k-points): 6 s on 4 vCPUs (Intel Xeon).", "Together these used 29 vCPU-minutes."]}}